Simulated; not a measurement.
{"material": "R3m InGaZnO₄(11-20) on P4₂/ncm AuI(001)", "family": "junctions of semiconductors and insulators", "design": {"substrate": "AuI", "film": "InGaZnO4", "fit": 1}, "method": "One abrupt interface between two stoichiometric slabs in vacuum, at 0 K, with the film strained to the substrate. Indices are on the axes of each space group's standard setting. Each crystal was relaxed beforehand in r²SCAN+rVV10 in VASP. The learned potential PET-MAD ranked its faces and endings, and with D3 chose the arrangement, and but for magnetic metals and some other magnets set the film's thinning and inner displacements and each slab's far face, which DFT holds as they are. r²SCAN+rVV10 in our DFT code (PAW, 480 eV, dipole correction) relaxed up to 6 Å on each side of the interface, and the same atoms of each slab alone, for up to three pairs of endings. The values are those of the pair with the highest work of separation less the cost of its two cuts, which is the potential's less what the bare slabs gain in DFT. Band edges are those of the unstrained bulk crystals in HSE06, plus any spin–orbit shift from r²SCAN in VASP, lined up by the atoms' potentials in each slab's middle, and followed to the interface along any field there.", "check_against_measurements": {"summary": "The valence offsets were compared with published measurements on 103 pairs, whatever face was measured, and the conduction offsets on 40, many of them derived from measured gaps. They were 0.91 and 0.93 eV off (root mean square). Half of the valence offsets were within 0.38 eV, but 19 missed by over 1 eV, and the worst by 3.9 eV. Sorted afterwards, those with a face that is said to be made neutral by a partly filled plane, or with a warning of a field, did no better than predicting no change, and those with a gap of over 6 eV were about 1.2 eV off. The work and the dipole are unchecked. About a fifth of the library was added after this comparison: most of its magnets, ordered alloys and semimetals, every crystal of over 24 atoms, and those with Pr, Nd or a noble gas.", "properties": {"valence offset": {"bar": "missed, with a mean error in a change of 0.92 eV, against a bar of 0.35 and 1.76 for predicting no change", "least_change_taken_as_resolved": "0.95 eV"}, "conduction offset": {"bar": "missed, with a mean error in a change of 0.70 eV, against a bar of 0.35 and 1.42 for predicting no change", "least_change_taken_as_resolved": "0.95 eV"}}}, "known_limit": "Our DFT code often warns that a k-mesh, which is shifted off Γ, lacks the crystal's symmetry. For 107 bulk crystals with that warning, the HSE06 gaps were within 0.1 eV of VASP's. Its effect on the slabs is untested.", "warnings": ["InGaZnO₄ is a small ordered cell, which stands for a crystal whose mixed atoms are usually disordered. Its gap and band edges may differ from a random one's by a few tenths of an eV.", "Nothing tests how far the two crystals would react in time, or whether this interface could be grown. Other faces, endings or oxygen contents can give very different values."], "substrate": {"formula": "AuI", "space_group": "P4_2/ncm", "lattice_lengths_A": [4.278, 4.278, 13.999], "face": "(001)", "cells_in_the_ending": 1, "outer_planes_before_relaxing": "I, Au₂ at 2.1 Å", "on_the_relaxed_bare_face": "each element's outermost atom lies at a depth of 0.0 Å for I and 2.2 Å for Au", "hse06_gap_eV": 2.1, "r2scan_rvv10_gap_without_spin_orbit_coupling_eV": 1.67, "spin_orbit_coupling_included": true, "bare_ionisation_energy_eV": 5.14, "bare_electron_affinity_eV": 3.03}, "film": {"formula": "InGaZnO4", "space_group": "R3m", "lattice_lengths_A": [3.31, 3.31, 25.721], "face": "(11-20)", "cells_in_the_ending": 1, "outer_planes_before_relaxing": "InGaZnO₄, InGaZnO₄ at 1.7 Å", "on_the_relaxed_bare_face": "each element's outermost atom lies at a depth of 0.0 Å for O, 0.3 Å for In, 0.3 Å for Ga and 0.4 Å for Zn", "note": "The lattice lengths are the unstrained crystal's, and the bare levels the strained film's.", "hse06_gap_eV": 2.99, "r2scan_rvv10_gap_without_spin_orbit_coupling_eV": 1.71, "spin_orbit_coupling_included": true, "bare_ionisation_energy_eV": 7.18, "bare_electron_affinity_eV": 4.19}, "fit": "3 cells of InGaZnO₄(11-20) on 8 of AuI(001), with [2-201] along [120], in 146.4 Å² and 327 atoms; the film is strained by +2.5% and −3.1% in the plane and +0.7% along its normal", "values": {"valence_offset_eV": -1.76, "conduction_offset_eV": -0.88, "work_of_separation_J_per_m2": 0.31, "shortest_distance_across_A": 3.0, "interface_dipole_eV": 0.28, "alignment": "staggered (type II), with the lower conduction edge in InGaZnO₄ and the higher valence edge in AuI"}, "standard_errors": {}, "definitions": {"valence_offset_eV": "The film's valence edge less the substrate's.", "conduction_offset_eV": "The film's conduction edge less the substrate's.", "work_of_separation_J_per_m2": "The energy to part the interface into two relaxed slabs, with the film still strained.", "shortest_distance_across_A": "The shortest distance between an atom of the substrate and one of the film.", "interface_dipole_eV": "How far joining raises the film's levels against the substrate's, from where a common vacuum level puts them."}, "search": ["the learned potential PET-MAD, with D3's dispersion, relaxed 32 placings, and has a work of separation of 0.28 J/m² for this one", "AuI ends, before relaxing and in one cell of its face, in I, Au₂ at 2.1 Å", "InGaZnO₄ ends, before relaxing and in one cell of its face, in InGaZnO₄, InGaZnO₄ at 1.7 Å"], "other_endings": [], "bonding": "shortest distance across 3.00 Å (O–I, the film's atom first); contacts within 1.17 times their covalent radii and 0.7 Å of both atoms' shortest: none", "structure": {"cell_A": [[4.278, 8.555, 0.0], [-12.833, 8.555, 0.0], [0.0, 0.0, 51.2]], "symbols": "I Au Au I I Au Au I I Au Au I I Au Au I I Au Au I I Au Au I I Au Au I I Au Au I I Au Au I I Au Au I I Au Au I I Au Au I I Au Au I I Au Au I I Au Au I I Au Au I I Au Au I I Au Au I I Au Au I I Au Au I I Au Au I I Au Au I I Au Au I I Au Au I Zn In Ga O O O O Zn In Ga O O O O Zn In Ga O O O O Zn In Ga O O O O Zn In Ga O O O O Zn In Ga O O O O Zn In Ga O O O O Zn In Ga O O O O Zn In Ga O O O O Zn In Ga O O O O Zn In Ga O O O O Zn In Ga O O O O Zn In Ga O O O O Zn In Ga O O O O Zn In Ga O O O O Zn In Ga O O O O Zn In Ga O O O O Zn In Ga O O O O Zn In Ga O O O O Zn In Ga O O O O Zn In Ga O O O O Zn In Ga O O O O Zn In Ga O O O O Zn In Ga O O O O Zn In Ga O O O O Zn In Ga O O O O Zn In Ga O O O O Zn In Ga O O O O Zn In Ga O O O O Zn In Ga O O O O Zn In Ga O O O O Zn In Ga O O O O Zn In Ga O O O O", "substrate_atoms": 96, "positions_from_the_learned_potential_A": [[-8.56, 10.7, 6.62], [-7.49, 9.63, 8.78], [-5.34, 11.77, 8.78], [-6.42, 8.56, 10.94], [-8.56, 10.69, 13.65], [-5.35, 9.62, 15.8], [-7.49, 11.76, 15.8], [-6.42, 8.56, 17.94], [-8.63, 10.72, 20.6], [-7.5, 9.64, 22.72], [-5.4, 11.82, 22.64], [-6.39, 8.68, 24.91], [-8.56, 14.98, 6.62], [-7.49, 13.9, 8.78], [-9.62, 7.49, 8.78], [-6.42, 12.83, 10.94], [-8.56, 14.97, 13.65], [-5.35, 13.9, 15.8], [-7.49, 16.04, 15.8], [-6.42, 12.83, 17.94], [-8.55, 14.99, 20.62], [-7.48, 13.87, 22.74], [-9.62, 7.51, 22.8], [-6.33, 12.84, 24.89], [-4.28, 6.42, 6.62], [-3.21, 5.35, 8.78], [-1.07, 7.49, 8.78], [-2.14, 4.28, 10.94], [-4.28, 6.42, 13.65], [-1.07, 5.35, 15.8], [-3.21, 7.49, 15.8], [-2.14, 4.28, 17.94], [-4.16, 6.35, 20.75], [-3.15, 5.29, 22.96], [-1.01, 7.38, 22.81], [-2.22, 4.16, 25.18], [-4.28, 10.7, 6.62], [-3.21, 9.63, 8.78], [-1.07, 11.77, 8.78], [-2.14, 8.56, 10.94], [-4.28, 10.69, 13.65], [-1.07, 9.62, 15.8], [-3.21, 11.76, 15.8], [-2.14, 8.56, 17.94], [-4.32, 10.73, 20.49], [-3.28, 9.72, 22.68], [-1.09, 11.82, 22.78], [-2.15, 8.66, 24.79], [-8.56, 6.42, 6.62], [-7.49, 5.35, 8.78], [-5.34, 7.49, 8.78], [-6.42, 4.28, 10.94], [-8.56, 6.42, 13.65], [-5.35, 5.35, 15.8], [-7.49, 7.49, 15.8], [-6.42, 4.28, 17.94], [-8.55, 6.48, 20.6], [-7.5, 5.39, 22.75], [-5.37, 7.53, 22.77], [-2.23, 12.86, 24.94], [0.0, 2.14, 6.62], [-11.77, 9.63, 8.78], [-9.62, 11.77, 8.78], [-10.69, 8.56, 10.94], [-0.0, 2.14, 13.65], [-9.62, 9.62, 15.8], [1.07, 3.21, 15.8], [-10.69, 8.56, 17.94], [-0.04, 2.11, 20.8], [-11.76, 9.55, 22.92], [-9.61, 11.71, 22.85], [-10.68, 8.42, 25.05], [0.0, 6.42, 6.62], [1.07, 5.35, 8.78], [3.21, 7.49, 8.78], [2.14, 4.28, 10.94], [0.0, 6.42, 13.65], [-9.62, 13.9, 15.8], [1.07, 7.49, 15.8], [2.14, 4.28, 17.94], [0.1, 6.28, 20.71], [1.13, 5.21, 22.9], [3.23, 7.4, 22.84], [-10.62, 12.7, 25.08], [0.0, 10.7, 6.62], [1.07, 9.63, 8.78], [-1.07, 3.21, 8.78], [2.14, 8.56, 10.94], [0.0, 10.69, 13.65], [-1.07, 1.07, 15.8], [-3.21, 3.21, 15.8], [2.14, 8.56, 17.94], [0.0, 10.66, 20.69], [1.08, 9.58, 22.84], [-1.07, 3.14, 23.01], [2.01, 8.36, 24.98], [-6.7, 11.41, 44.22], [-6.55, 6.01, 44.33], [-8.15, 8.59, 44.3], [-6.32, 8.29, 44.43], [-8.28, 10.41, 44.53], [-8.48, 6.77, 44.58], [-6.4, 13.24, 44.48], [-3.55, 11.11, 42.89], [-5.14, 14.15, 42.91], [-11.15, 8.64, 42.81], [-9.27, 8.66, 42.74], [-11.19, 10.61, 42.92], [-5.49, 6.69, 42.58], [-3.28, 13.11, 42.91], [-6.36, 11.1, 41.14], [-6.55, 5.52, 41.13], [-8.31, 8.6, 41.12], [-6.42, 8.73, 41.14], [-8.3, 10.62, 41.19], [-8.39, 6.64, 41.17], [-6.07, 13.04, 41.16], [-3.49, 11.12, 39.49], [-5.12, 14.14, 39.49], [-11.17, 8.6, 39.49], [-9.26, 8.62, 39.49], [-11.11, 10.57, 39.49], [-5.57, 6.66, 39.49], [-3.24, 13.08, 39.49], [-6.34, 11.12, 37.83], [-6.55, 5.58, 37.83], [-8.32, 8.6, 37.83], [-6.41, 8.62, 37.83], [-8.26, 10.57, 37.83], [-8.42, 6.66, 37.83], [-6.09, 13.08, 37.83], [-3.49, 11.12, 36.16], [-5.12, 14.14, 36.16], [-11.17, 8.6, 36.16], [-9.26, 8.62, 36.16], [-11.11, 10.57, 36.16], [-5.57, 6.66, 36.16], [-3.24, 13.08, 36.16], [-6.34, 11.12, 34.49], [-6.55, 5.58, 34.49], [-8.32, 8.6, 34.49], [-6.41, 8.62, 34.49], [-8.26, 10.57, 34.49], [-8.42, 6.66, 34.49], [-6.09, 13.08, 34.5], [-3.49, 11.12, 32.83], [-5.12, 14.14, 32.83], [-11.17, 8.6, 32.83], [-9.26, 8.62, 32.83], [-11.11, 10.57, 32.83], [-5.57, 6.66, 32.83], [-3.24, 13.08, 32.83], [-6.37, 11.1, 31.19], [-6.54, 5.51, 31.19], [-8.32, 8.6, 31.19], [-6.42, 8.72, 31.18], [-8.31, 10.62, 31.13], [-8.39, 6.64, 31.15], [-6.07, 13.04, 31.16], [-3.55, 11.11, 29.43], [-5.13, 14.15, 29.42], [-11.16, 8.64, 29.51], [-9.28, 8.66, 29.58], [-11.19, 10.61, 29.4], [-5.49, 6.68, 29.73], [-3.27, 13.11, 29.41], [-6.71, 11.37, 28.11], [-6.54, 6.0, 27.99], [-8.19, 8.58, 28.0], [-6.34, 8.29, 27.93], [-8.31, 10.41, 27.77], [-8.49, 6.75, 27.73], [-6.41, 13.22, 27.88], [0.43, 2.85, 44.22], [-7.97, 14.56, 44.33], [3.25, 8.59, 44.3], [-12.02, 8.29, 44.43], [-1.15, 1.86, 44.53], [2.93, 6.77, 44.58], [0.73, 4.68, 44.48], [-9.25, 11.11, 42.89], [1.99, 5.59, 42.91], [0.26, 8.64, 42.81], [2.14, 8.66, 42.74], [0.22, 10.61, 42.92], [-6.91, 15.24, 42.58], [-8.98, 13.11, 42.91], [0.76, 2.54, 41.14], [-7.97, 14.07, 41.13], [3.09, 8.6, 41.12], [-12.12, 8.73, 41.14], [-1.17, 2.06, 41.19], [3.02, 6.64, 41.17], [1.06, 4.49, 41.16], [-9.19, 11.12, 39.49], [2.01, 5.58, 39.49], [0.24, 8.6, 39.49], [2.15, 8.62, 39.49], [0.3, 10.57, 39.49], [-7.0, 15.21, 39.49], [-8.95, 13.08, 39.49], [0.79, 2.57, 37.83], [-7.97, 14.14, 37.83], [3.09, 8.6, 37.83], [-12.11, 8.62, 37.83], [-1.13, 2.02, 37.83], [2.98, 6.66, 37.83], [1.04, 4.53, 37.83], [-9.19, 11.12, 36.16], [2.01, 5.58, 36.16], [0.24, 8.6, 36.16], [2.15, 8.62, 36.16], [0.3, 10.57, 36.16], [-7.0, 15.21, 36.16], [-8.95, 13.08, 36.16], [0.79, 2.57, 34.49], [-7.97, 14.14, 34.49], [3.09, 8.6, 34.49], [-12.11, 8.62, 34.49], [-1.13, 2.02, 34.49], [2.98, 6.66, 34.49], [1.04, 4.53, 34.5], [-9.19, 11.12, 32.83], [2.01, 5.58, 32.83], [0.24, 8.6, 32.83], [2.15, 8.62, 32.83], [0.3, 10.57, 32.83], [-7.0, 15.21, 32.83], [-8.95, 13.08, 32.83], [0.76, 2.54, 31.18], [-7.97, 14.07, 31.19], [3.09, 8.6, 31.19], [-12.13, 8.72, 31.18], [-1.18, 2.06, 31.13], [3.02, 6.64, 31.15], [1.06, 4.49, 31.16], [-9.26, 11.11, 29.43], [1.99, 5.59, 29.43], [0.25, 8.63, 29.5], [2.14, 8.66, 29.57], [0.23, 10.61, 29.4], [-6.92, 15.24, 29.73], [-8.98, 13.11, 29.41], [0.43, 2.85, 28.09], [-7.98, 14.56, 28.0], [3.23, 8.6, 28.0], [-12.04, 8.3, 27.9], [-1.16, 1.88, 27.79], [2.92, 6.76, 27.75], [0.75, 4.68, 27.84], [-1.0, 11.41, 44.22], [-0.84, 6.01, 44.33], [-2.45, 8.59, 44.3], [-0.61, 8.29, 44.43], [-2.58, 10.41, 44.53], [-2.78, 6.77, 44.58], [-4.97, 4.68, 44.48], [-2.13, 2.56, 42.89], [-3.71, 5.59, 42.91], [-5.45, 8.64, 42.81], [-3.56, 8.66, 42.74], [-5.48, 10.61, 42.92], [0.22, 6.69, 42.58], [-1.85, 4.55, 42.91], [-0.66, 11.1, 41.14], [-0.84, 5.52, 41.13], [-2.61, 8.6, 41.12], [-0.71, 8.73, 41.14], [-2.6, 10.62, 41.19], [-2.68, 6.64, 41.17], [-4.65, 4.49, 41.16], [-2.06, 2.57, 39.49], [-3.7, 5.58, 39.49], [-5.47, 8.6, 39.49], [-3.56, 8.62, 39.49], [-5.41, 10.57, 39.49], [0.13, 6.66, 39.49], [-1.82, 4.53, 39.49], [-0.63, 11.12, 37.83], [-0.84, 5.58, 37.83], [-2.62, 8.6, 37.83], [-0.71, 8.62, 37.83], [-2.55, 10.57, 37.83], [-2.72, 6.66, 37.83], [-4.67, 4.53, 37.83], [-2.06, 2.57, 36.16], [-3.7, 5.58, 36.16], [-5.47, 8.6, 36.16], [-3.56, 8.62, 36.16], [-5.41, 10.57, 36.16], [0.13, 6.66, 36.16], [-1.82, 4.53, 36.16], [-0.63, 11.12, 34.49], [-0.84, 5.58, 34.49], [-2.62, 8.6, 34.49], [-0.71, 8.62, 34.49], [-2.55, 10.57, 34.49], [-2.72, 6.66, 34.49], [-4.67, 4.53, 34.5], [-2.06, 2.57, 32.83], [-3.7, 5.58, 32.83], [-5.47, 8.6, 32.83], [-3.56, 8.62, 32.83], [-5.41, 10.57, 32.83], [0.13, 6.66, 32.83], [-1.82, 4.53, 32.83], [-0.66, 11.1, 31.18], [-0.84, 5.52, 31.19], [-2.61, 8.6, 31.2], [-0.71, 8.72, 31.17], [-2.6, 10.62, 31.13], [-2.68, 6.64, 31.16], [-4.64, 4.48, 31.16], [-2.13, 2.56, 29.43], [-3.7, 5.59, 29.43], [-5.45, 8.63, 29.52], [-3.57, 8.67, 29.59], [-5.48, 10.61, 29.4], [0.21, 6.68, 29.72], [-1.84, 4.55, 29.41], [-0.99, 11.4, 28.11], [-0.85, 6.0, 27.97], [-2.46, 8.59, 28.02], [-0.62, 8.28, 27.89], [-2.58, 10.42, 27.8], [-2.79, 6.76, 27.77], [-4.95, 4.68, 27.87]], "relaxed_positions_A": [[-8.56, 10.7, 6.62], [-7.49, 9.63, 8.78], [-5.34, 11.77, 8.78], [-6.42, 8.56, 10.94], [-8.56, 10.69, 13.65], [-5.35, 9.62, 15.8], [-7.49, 11.76, 15.8], [-6.42, 8.56, 17.94], [-8.63, 10.72, 20.62], [-7.49, 9.64, 22.73], [-5.41, 11.82, 22.65], [-6.38, 8.68, 24.91], [-8.56, 14.98, 6.62], [-7.49, 13.9, 8.78], [-9.62, 7.49, 8.78], [-6.42, 12.83, 10.94], [-8.56, 14.97, 13.65], [-5.35, 13.9, 15.8], [-7.49, 16.04, 15.8], [-6.42, 12.83, 17.94], [-8.56, 15.0, 20.65], [-7.48, 13.85, 22.75], [-9.62, 7.5, 22.82], [-6.33, 12.85, 24.9], [-4.28, 6.42, 6.62], [-3.21, 5.35, 8.78], [-1.07, 7.49, 8.78], [-2.14, 4.28, 10.94], [-4.28, 6.42, 13.65], [-1.07, 5.35, 15.8], [-3.21, 7.49, 15.8], [-2.14, 4.28, 17.94], [-4.16, 6.35, 20.78], [-3.16, 5.31, 22.99], [-1.01, 7.37, 22.84], [-2.23, 4.18, 25.2], [-4.28, 10.7, 6.62], [-3.21, 9.63, 8.78], [-1.07, 11.77, 8.78], [-2.14, 8.56, 10.94], [-4.28, 10.69, 13.65], [-1.07, 9.62, 15.8], [-3.21, 11.76, 15.8], [-2.14, 8.56, 17.94], [-4.33, 10.74, 20.51], [-3.29, 9.75, 22.69], [-1.1, 11.85, 22.81], [-2.13, 8.7, 24.78], [-8.56, 6.42, 6.62], [-7.49, 5.35, 8.78], [-5.34, 7.49, 8.78], [-6.42, 4.28, 10.94], [-8.56, 6.42, 13.65], [-5.35, 5.35, 15.8], [-7.49, 7.49, 15.8], [-6.42, 4.28, 17.94], [-8.55, 6.48, 20.63], [-7.51, 5.39, 22.77], [-5.37, 7.54, 22.76], [-2.25, 12.89, 24.96], [0.0, 2.14, 6.62], [-11.77, 9.63, 8.78], [-9.62, 11.77, 8.78], [-10.69, 8.56, 10.94], [0.0, 2.14, 13.65], [-9.62, 9.62, 15.8], [1.07, 3.21, 15.8], [-10.69, 8.56, 17.94], [-0.05, 2.12, 20.85], [-11.75, 9.55, 22.94], [-9.6, 11.7, 22.87], [-10.69, 8.4, 25.06], [0.0, 6.42, 6.62], [1.07, 5.35, 8.78], [3.21, 7.49, 8.78], [2.14, 4.28, 10.94], [0.0, 6.42, 13.65], [-9.62, 13.9, 15.8], [1.07, 7.49, 15.8], [2.14, 4.28, 17.94], [0.11, 6.27, 20.74], [1.13, 5.2, 22.93], [3.24, 7.38, 22.87], [-10.61, 12.67, 25.09], [0.0, 10.7, 6.62], [1.07, 9.63, 8.78], [-1.07, 3.21, 8.78], [2.14, 8.56, 10.94], [0.0, 10.69, 13.65], [-1.07, 1.07, 15.8], [-3.21, 3.21, 15.8], [2.14, 8.56, 17.94], [-0.0, 10.67, 20.74], [1.09, 9.6, 22.87], [-1.07, 3.16, 23.06], [2.0, 8.33, 24.99], [-6.7, 11.41, 44.21], [-6.55, 6.01, 44.31], [-8.15, 8.59, 44.29], [-6.31, 8.29, 44.41], [-8.28, 10.41, 44.52], [-8.48, 6.76, 44.57], [-6.4, 13.24, 44.47], [-3.55, 11.11, 42.88], [-5.13, 14.14, 42.9], [-11.15, 8.63, 42.8], [-9.27, 8.66, 42.73], [-11.19, 10.61, 42.91], [-5.48, 6.68, 42.57], [-3.28, 13.11, 42.9], [-6.36, 11.1, 41.13], [-6.54, 5.52, 41.12], [-8.31, 8.6, 41.11], [-6.42, 8.73, 41.13], [-8.3, 10.62, 41.18], [-8.39, 6.64, 41.16], [-6.07, 13.04, 41.15], [-3.49, 11.12, 39.48], [-5.12, 14.14, 39.48], [-11.17, 8.6, 39.48], [-9.26, 8.62, 39.48], [-11.11, 10.57, 39.48], [-5.57, 6.66, 39.48], [-3.24, 13.08, 39.48], [-6.34, 11.12, 37.81], [-6.55, 5.58, 37.82], [-8.32, 8.6, 37.81], [-6.41, 8.62, 37.81], [-8.26, 10.57, 37.81], [-8.42, 6.66, 37.81], [-6.09, 13.08, 37.82], [-3.49, 11.12, 36.15], [-5.12, 14.14, 36.15], [-11.17, 8.6, 36.15], [-9.26, 8.62, 36.15], [-11.11, 10.57, 36.15], [-5.57, 6.66, 36.15], [-3.24, 13.08, 36.15], [-6.34, 11.12, 34.48], [-6.55, 5.58, 34.48], [-8.32, 8.6, 34.48], [-6.41, 8.62, 34.48], [-8.26, 10.57, 34.48], [-8.42, 6.66, 34.48], [-6.09, 13.08, 34.48], [-3.49, 11.12, 32.82], [-5.12, 14.14, 32.82], [-11.17, 8.6, 32.82], [-9.26, 8.62, 32.82], [-11.11, 10.57, 32.82], [-5.57, 6.66, 32.82], [-3.24, 13.08, 32.82], [-6.37, 11.11, 31.17], [-6.54, 5.51, 31.18], [-8.32, 8.6, 31.18], [-6.42, 8.72, 31.17], [-8.3, 10.61, 31.11], [-8.39, 6.64, 31.14], [-6.06, 13.05, 31.15], [-3.55, 11.12, 29.42], [-5.13, 14.15, 29.42], [-11.16, 8.64, 29.51], [-9.28, 8.65, 29.57], [-11.19, 10.61, 29.39], [-5.5, 6.68, 29.72], [-3.27, 13.11, 29.39], [-6.71, 11.38, 28.1], [-6.54, 6.0, 27.96], [-8.19, 8.58, 27.99], [-6.35, 8.29, 27.92], [-8.31, 10.41, 27.77], [-8.5, 6.75, 27.73], [-6.4, 13.22, 27.87], [0.43, 2.85, 44.21], [-7.97, 14.56, 44.31], [3.25, 8.59, 44.29], [-12.02, 8.29, 44.41], [-1.15, 1.86, 44.52], [2.93, 6.76, 44.57], [0.73, 4.68, 44.47], [-9.25, 11.11, 42.88], [2.0, 5.59, 42.9], [0.26, 8.63, 42.8], [2.14, 8.66, 42.73], [0.22, 10.61, 42.91], [-6.91, 15.24, 42.57], [-8.98, 13.11, 42.9], [0.77, 2.54, 41.13], [-7.97, 14.07, 41.12], [3.09, 8.6, 41.11], [-12.12, 8.73, 41.13], [-1.17, 2.06, 41.18], [3.02, 6.64, 41.16], [1.06, 4.49, 41.15], [-9.19, 11.12, 39.48], [2.01, 5.58, 39.48], [0.24, 8.6, 39.48], [2.15, 8.62, 39.48], [0.3, 10.57, 39.48], [-7.0, 15.21, 39.48], [-8.95, 13.08, 39.48], [0.79, 2.57, 37.81], [-7.97, 14.14, 37.82], [3.09, 8.6, 37.81], [-12.11, 8.62, 37.81], [-1.13, 2.01, 37.81], [2.99, 6.66, 37.81], [1.04, 4.52, 37.82], [-9.19, 11.12, 36.15], [2.01, 5.58, 36.15], [0.24, 8.6, 36.15], [2.15, 8.62, 36.15], [0.3, 10.57, 36.15], [-7.0, 15.21, 36.15], [-8.95, 13.08, 36.15], [0.79, 2.57, 34.48], [-7.97, 14.14, 34.48], [3.09, 8.6, 34.48], [-12.11, 8.62, 34.48], [-1.13, 2.01, 34.48], [2.99, 6.66, 34.48], [1.04, 4.52, 34.48], [-9.19, 11.12, 32.82], [2.01, 5.58, 32.82], [0.24, 8.6, 32.82], [2.15, 8.62, 32.82], [0.3, 10.57, 32.82], [-7.0, 15.21, 32.82], [-8.95, 13.08, 32.82], [0.76, 2.55, 31.17], [-7.97, 14.07, 31.18], [3.09, 8.6, 31.18], [-12.12, 8.72, 31.17], [-1.17, 2.06, 31.12], [3.02, 6.64, 31.14], [1.06, 4.49, 31.15], [-9.26, 11.12, 29.42], [2.0, 5.6, 29.42], [0.25, 8.63, 29.49], [2.14, 8.65, 29.55], [0.23, 10.6, 29.4], [-6.93, 15.24, 29.72], [-8.97, 13.11, 29.4], [0.44, 2.85, 28.08], [-7.98, 14.55, 27.98], [3.23, 8.6, 27.98], [-12.04, 8.3, 27.9], [-1.16, 1.88, 27.78], [2.92, 6.76, 27.74], [0.76, 4.69, 27.83], [-1.0, 11.41, 44.21], [-0.84, 6.01, 44.31], [-2.45, 8.59, 44.29], [-0.61, 8.29, 44.41], [-2.58, 10.41, 44.52], [-2.78, 6.76, 44.57], [-4.97, 4.68, 44.47], [-2.12, 2.55, 42.88], [-3.71, 5.59, 42.9], [-5.45, 8.63, 42.8], [-3.56, 8.66, 42.73], [-5.48, 10.61, 42.91], [0.22, 6.68, 42.57], [-1.85, 4.55, 42.9], [-0.66, 11.1, 41.13], [-0.84, 5.52, 41.12], [-2.61, 8.6, 41.11], [-0.71, 8.73, 41.13], [-2.6, 10.62, 41.18], [-2.68, 6.64, 41.16], [-4.64, 4.49, 41.15], [-2.06, 2.57, 39.48], [-3.7, 5.58, 39.48], [-5.47, 8.6, 39.48], [-3.56, 8.62, 39.48], [-5.4, 10.57, 39.48], [0.13, 6.66, 39.48], [-1.82, 4.52, 39.48], [-0.63, 11.12, 37.81], [-0.84, 5.58, 37.82], [-2.61, 8.6, 37.81], [-0.71, 8.62, 37.81], [-2.55, 10.57, 37.81], [-2.72, 6.66, 37.81], [-4.67, 4.52, 37.82], [-2.06, 2.57, 36.15], [-3.7, 5.58, 36.15], [-5.47, 8.6, 36.15], [-3.56, 8.62, 36.15], [-5.4, 10.57, 36.15], [0.13, 6.66, 36.15], [-1.82, 4.52, 36.15], [-0.63, 11.12, 34.48], [-0.84, 5.58, 34.48], [-2.61, 8.6, 34.48], [-0.71, 8.62, 34.48], [-2.55, 10.57, 34.48], [-2.72, 6.66, 34.48], [-4.67, 4.52, 34.48], [-2.06, 2.57, 32.82], [-3.7, 5.58, 32.82], [-5.47, 8.6, 32.82], [-3.56, 8.62, 32.82], [-5.4, 10.57, 32.82], [0.13, 6.66, 32.82], [-1.82, 4.52, 32.82], [-0.66, 11.1, 31.17], [-0.84, 5.52, 31.17], [-2.61, 8.6, 31.18], [-0.71, 8.72, 31.16], [-2.59, 10.62, 31.12], [-2.69, 6.64, 31.14], [-4.64, 4.49, 31.15], [-2.12, 2.57, 29.42], [-3.7, 5.59, 29.42], [-5.45, 8.63, 29.51], [-3.57, 8.66, 29.57], [-5.48, 10.61, 29.4], [0.2, 6.68, 29.71], [-1.83, 4.55, 29.39], [-0.99, 11.39, 28.1], [-0.85, 5.99, 27.95], [-2.47, 8.59, 28.01], [-0.63, 8.29, 27.88], [-2.58, 10.41, 27.79], [-2.79, 6.76, 27.76], [-4.94, 4.67, 27.86]], "largest_force_eV_per_A": 0.021}, "run_times": ["structure search with the learned potential PET-MAD and D3 (327 atoms): 957 s on 16 vCPUs (Intel Xeon).", "r²SCAN+rVV10 potentials and edges of a bulk crystal in our DFT code, 2 runs (7 to 8 atoms): 5 to 7 s each on 16 vCPUs (AMD EPYC).", "HSE06 band edges of a bulk crystal in our DFT code, 2 runs (7 to 8 atoms): 10 to 18 s each on 16 vCPUs (AMD EPYC).", "r²SCAN+rVV10 relaxation of a slab in our DFT code (327 atoms): 551 s on 60 vCPUs (Intel Xeon).", "r²SCAN+rVV10 single point of a slab in our DFT code (327 atoms): 305 s on 60 vCPUs (Intel Xeon).", "r²SCAN+rVV10 relaxation of a slab in our DFT code, 2 runs (96 to 231 atoms): 267 to 301 s each on 16 vCPUs (Intel Xeon).", "r²SCAN+rVV10 single point of a slab in our DFT code, 2 runs (96 to 231 atoms): 87 to 205 s each on 16 vCPUs (Intel Xeon)."]}